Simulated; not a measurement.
{"material": "Pm-3m ScPd₃(100) on Fd-3m ZnRh₂O₄(100)", "family": "metals on semiconductors and insulators", "design": {"substrate": "ZnRh2O4", "film": "ScPd3", "fit": 1}, "method": "One abrupt interface between two stoichiometric slabs in vacuum, at 0 K, with the film strained to the substrate. Indices are on the axes of each space group's standard setting. Each crystal was relaxed beforehand in r²SCAN+rVV10 in VASP. The learned potential PET-MAD ranked its faces and endings, and with D3 chose the arrangement, and but for magnetic metals and some other magnets set the film's thinning and inner displacements and each slab's far face, which DFT holds as they are. r²SCAN+rVV10 in our DFT code (PAW, 480 eV, dipole correction) relaxed up to 6 Å on each side of the interface, and the same atoms of each slab alone, for up to three pairs of endings. The values are those of the pair with the highest work of separation less the cost of its two cuts, which is the potential's less what the bare slabs gain in DFT. Band edges are those of the unstrained bulk crystals in HSE06, plus any spin–orbit shift from r²SCAN in VASP, lined up by the atoms' potentials in each slab's middle, and followed to the interface along any field there.", "check_against_measurements": {"summary": "The barriers were compared with published measurements on 249 pairs, whatever face was measured and with a pair's two barriers related by its measured gap, and were 0.45 eV off for electrons and 0.53 for holes (root mean square), with the largest misses on wide gaps. Their differences between two substrates under one metal beat predicting none, though for electrons only narrowly without the gaps of over 5 eV, but those between two metals on one substrate didn't: they were 0.44 eV off against 0.38, though 70% of those measured at 0.2 eV or more had the right sign. The works were compared with those of 62 pairs, mostly from liquid drops on ceramics or glass and then raised by 28% (the median by which the solid metals' calculated surface energies exceed their liquids' measured surface tensions), and were 0.76 J/m² too high on average, most of all on nitrides, SiC and diamond, and their differences were worse than predicting none (1.04 against 0.54 J/m²). The dipole is unchecked. Where two metals' barriers were calculated to differ by 0.65 eV or more, the measured difference was typically a third of that, so a ranking of metals is the calculation's, and may not hold in real contacts. The 25 electron barriers that were calculated at 0.6 eV or less, with 1.5 eV or more for holes, were 0.5 eV too low on average. About a fifth of the library was added after this comparison: most of its magnets, ordered alloys and semimetals, every crystal of over 24 atoms, and those with Pr, Nd or a noble gas. Eleven electron barriers with those metals, seven of them Cr's, were then 0.77 eV off, or 0.43 without Cr on BN, which was 2.2 eV too low. Three more were stopped unfinished.", "properties": {"electron barrier": {"bar": "missed, with an error in a change of substrate of 0.63 eV, against a bar of 0.40 and 1.31 for predicting no change", "least_change_taken_as_resolved": "0.65 eV"}, "hole barrier": {"bar": "missed, with an error in a change of substrate of 0.80 eV, against a bar of 0.40 and 1.71 for predicting no change", "least_change_taken_as_resolved": "0.8 eV"}}, "failed": {"a barrier's change between two metals on one substrate": "an error of 0.44 eV, against a bar of 0.40 and 0.38 for predicting no change", "work of separation": "an error in a change of 1.04 J/m², against a bar of 0.45 and 0.54 for predicting no change"}}, "known_limit": "Against measurements of liquid metals on crystals with a gap, this method's works of separation did worse than predicting no change. They are those of ideal, clean faces, and can be many times the measured ones, above all on diamond, SiC and nitrides. Our DFT code often warns that a k-mesh, which is shifted off Γ, lacks the crystal's symmetry. For 107 bulk crystals with that warning, the HSE06 gaps were within 0.1 eV of VASP's. Its effect on the slabs is untested.", "warnings": ["Nothing tests how far the two crystals would react in time, or whether this interface could be grown. Other faces, endings or oxygen contents can give very different values."], "caution": "Some of these results are doubtful; see the notes after them.", "substrate": {"formula": "ZnRh2O4", "space_group": "Fd-3m", "lattice_lengths_A": [8.506, 8.506, 8.506], "face": "(100)", "cells_in_the_ending": 1, "outer_planes_before_relaxing": "RhO₂, Zn at 1.1 Å, Rh₂O₄ at 2.2 Å (the cut goes through a plane of Rh₂O₄, and leaves it partly filled, with RhO₂)", "on_the_relaxed_bare_face": "each element's outermost atom lies at a depth of 0.0 Å for O, 0.3 Å for Rh and 1.4 Å for Zn", "hse06_gap_eV": 2.93, "r2scan_rvv10_gap_without_spin_orbit_coupling_eV": 1.38, "spin_orbit_coupling_included": true, "bare_ionisation_energy_eV": 6.65, "bare_electron_affinity_eV": 3.72}, "film": {"formula": "ScPd3", "space_group": "Pm-3m", "lattice_lengths_A": [3.966, 3.966, 3.966], "face": "(100)", "cells_in_the_ending": 1, "outer_planes_before_relaxing": "ScPd, Pd₂ at 2.0 Å", "on_the_relaxed_bare_face": "each element's outermost atom lies at a depth of 0.0 Å for Pd and 0.1 Å for Sc", "note": "The lattice lengths are the unstrained crystal's, and the bare levels the strained film's.", "bare_work_function_eV": 4.4}, "fit": "5 cells of ScPd₃(100) on 2 of ZnRh₂O₄(100), with [02-1] along [001], in 72.3 Å² and 214 atoms; the film is strained by −4.1% and −4.1% in the plane and +4.5% along its normal", "values": {"electron_barrier_eV": 1.47, "hole_barrier_eV": 1.47, "work_of_separation_J_per_m2": 4.13, "shortest_distance_across_A": 1.96, "interface_dipole_eV": -0.79}, "standard_errors": {}, "definitions": {"electron_barrier_eV": "The substrate's conduction edge less the Fermi level.", "hole_barrier_eV": "The Fermi level less the substrate's valence edge.", "work_of_separation_J_per_m2": "The energy to part the interface into two relaxed slabs, with the film still strained.", "shortest_distance_across_A": "The shortest distance between an atom of the substrate and one of the film.", "interface_dipole_eV": "How far joining raises the film's levels against the substrate's, from where a common vacuum level puts them."}, "search": ["the learned potential PET-MAD, with D3's dispersion, relaxed 32 placings of 2 pairs of endings, and has a work of separation of 4.31 J/m² for this one", "ZnRh₂O₄ ends, before relaxing and in one cell of its face, in RhO₂, Zn at 1.1 Å, Rh₂O₄ at 2.2 Å (the cut goes through a plane of Rh₂O₄, and leaves it partly filled, with RhO₂)", "ScPd₃ ends, before relaxing and in one cell of its face, in ScPd, Pd₂ at 2.0 Å"], "other_endings": [], "bonding": "shortest distance across 1.96 Å (Sc–O, the film's atom first); contacts within 1.17 times their covalent radii and 0.7 Å of both atoms' shortest: Sc–O 13.8 per nm² at 1.96–2.23 Å, Pd–O 2.8 per nm² at 2.27–2.29 Å, Pd–Rh 6.9 per nm² at 2.54–2.74 Å, Sc–Rh 2.8 per nm² at 2.69–2.70 Å", "structure": {"cell_A": [[6.014, 6.014, 0.0], [-6.014, 6.014, 0.0], [0.0, 0.0, 50.4]], "symbols": "O Rh O Zn O O Rh Rh O O Zn O O Rh Rh O O Zn O O Rh Rh O O Zn O O Rh Rh O O Zn O O Rh Rh O O Zn O O Rh Rh O O Zn O O Rh Rh O O Zn O O Rh Rh O O Zn O O Rh Rh O O Zn O O Rh Rh O O Zn O Rh O O Rh O Zn O O Rh Rh O O Zn O O Rh Rh O O Zn O O Rh Rh O O Zn O O Rh Rh O O Zn O O Rh Rh O O Zn O O Rh Rh O O Zn O O Rh Rh O O Zn O O Rh Rh O O Zn O O Rh Rh O O Zn O O Rh Rh O O Zn O Rh O Pd Pd Sc Pd Pd Pd Sc Pd Pd Pd Sc Pd Pd Pd Sc Pd Pd Pd Sc Pd Pd Pd Sc Pd Pd Pd Sc Pd Pd Pd Sc Pd Pd Pd Sc Pd Pd Pd Sc Pd Pd Pd Sc Pd Pd Pd Sc Pd Pd Pd Sc Pd Pd Pd Sc Pd Pd Pd Sc Pd", "substrate_atoms": 154, "positions_from_the_learned_potential_A": [[1.67, 3.44, 7.37], [0.31, 4.63, 7.72], [-1.19, 5.68, 7.83], [2.68, 2.93, 8.82], [-0.01, 7.3, 9.75], [0.01, 10.57, 9.71], [-1.49, 5.96, 9.7], [-4.57, 5.94, 9.74], [2.99, 4.58, 9.84], [-3.03, 7.33, 9.78], [-0.02, 2.85, 10.83], [-4.37, 6.02, 11.8], [-1.63, 6.02, 11.79], [-3.01, 7.51, 11.86], [3.01, 4.51, 11.87], [-1.64, 9.02, 11.95], [1.62, 3.0, 11.95], [6.0, 6.01, 12.92], [3.01, 4.39, 13.9], [-3.01, 7.63, 13.9], [1.5, 3.01, 13.99], [-1.5, 9.02, 13.99], [0.0, 1.62, 14.07], [0.0, 4.39, 14.07], [-3.01, 6.01, 15.05], [-1.39, 9.02, 16.03], [1.39, 3.01, 16.03], [-0.0, 4.51, 16.11], [0.0, 1.5, 16.11], [-4.63, 6.01, 16.19], [-1.39, 6.01, 16.19], [3.01, 3.01, 17.18], [-0.0, 7.4, 18.16], [-0.0, 10.64, 18.16], [-1.5, 6.01, 18.24], [-4.51, 6.01, 18.24], [3.01, 4.63, 18.32], [-3.01, 7.4, 18.32], [0.0, 3.01, 19.3], [-4.39, 6.01, 20.28], [-1.62, 6.01, 20.28], [-3.01, 7.52, 20.36], [3.01, 4.51, 20.36], [-1.62, 9.02, 20.45], [1.62, 3.01, 20.45], [0.0, 0.0, 21.43], [3.01, 4.39, 22.41], [-3.01, 7.63, 22.41], [1.5, 3.01, 22.49], [-1.5, 9.02, 22.49], [0.0, 1.62, 22.57], [0.0, 4.39, 22.57], [-3.01, 6.01, 23.55], [-1.39, 9.02, 24.54], [1.39, 3.01, 24.54], [-0.0, 10.53, 24.62], [-0.0, 1.5, 24.62], [-4.63, 6.01, 24.7], [-1.39, 6.01, 24.7], [-3.01, 9.02, 25.67], [0.01, 7.41, 26.67], [-0.01, 10.66, 26.65], [-1.51, 6.01, 26.73], [-4.51, 6.0, 26.75], [3.0, 4.67, 26.74], [-3.01, 7.38, 26.79], [-0.02, 3.0, 27.69], [-4.37, 6.03, 28.84], [-1.64, 6.01, 28.79], [-2.99, 7.53, 28.81], [3.09, 4.47, 28.86], [-1.57, 9.03, 28.85], [1.64, 3.02, 28.75], [-0.03, 0.4, 30.01], [-2.99, 7.77, 30.82], [-1.56, 9.24, 30.91], [0.57, 5.02, 31.19], [1.67, 9.45, 7.37], [0.31, 10.64, 7.72], [4.83, 5.68, 7.83], [2.68, 8.94, 8.82], [-0.01, 1.28, 9.75], [0.01, 4.56, 9.71], [4.53, 5.96, 9.7], [1.45, 5.94, 9.74], [-3.02, 4.58, 9.84], [2.98, 7.33, 9.78], [-0.02, 8.86, 10.83], [1.64, 6.02, 11.8], [4.38, 6.02, 11.79], [3.0, 7.51, 11.86], [-3.01, 4.51, 11.87], [-1.64, 3.0, 11.95], [1.62, 9.02, 11.95], [-0.01, 6.01, 12.92], [-3.01, 4.39, 13.9], [3.01, 7.63, 13.9], [1.5, 9.02, 13.99], [-1.5, 3.01, 13.99], [0.0, 7.63, 14.07], [0.0, 10.41, 14.07], [3.01, 6.01, 15.05], [-1.39, 3.01, 16.03], [1.39, 9.02, 16.03], [0.0, 10.53, 16.11], [0.0, 7.52, 16.11], [1.39, 6.01, 16.19], [4.63, 6.01, 16.19], [-3.01, 3.01, 17.18], [-0.0, 1.39, 18.16], [-0.0, 4.63, 18.16], [4.51, 6.01, 18.24], [1.5, 6.01, 18.24], [-3.01, 4.63, 18.32], [3.01, 7.4, 18.32], [-0.0, 9.02, 19.3], [1.62, 6.01, 20.28], [4.39, 6.01, 20.28], [3.01, 7.52, 20.36], [-3.01, 4.51, 20.36], [-1.62, 3.01, 20.45], [1.62, 9.02, 20.45], [0.0, 6.01, 21.43], [-3.01, 4.39, 22.41], [3.01, 7.63, 22.41], [1.5, 9.02, 22.49], [-1.5, 3.01, 22.49], [0.0, 7.63, 22.57], [0.0, 10.41, 22.57], [3.01, 6.01, 23.55], [-1.39, 3.01, 24.54], [1.39, 9.02, 24.54], [-0.0, 4.51, 24.62], [0.0, 7.52, 24.62], [1.39, 6.01, 24.7], [4.63, 6.01, 24.7], [-3.01, 3.03, 25.67], [-0.01, 1.37, 26.66], [0.01, 4.66, 26.65], [4.5, 6.02, 26.75], [1.52, 6.03, 26.73], [-3.01, 4.66, 26.71], [3.02, 7.43, 26.91], [0.09, 9.06, 27.77], [1.67, 5.98, 28.75], [4.38, 6.03, 28.79], [2.97, 7.51, 28.96], [-2.98, 4.49, 29.1], [-1.66, 3.0, 28.88], [1.58, 9.03, 29.06], [-0.01, 5.99, 29.7], [2.31, 7.43, 31.14], [-1.17, 2.66, 30.76], [0.01, 10.65, 30.99], [-4.04, 7.79, 43.03], [-0.43, 0.57, 43.03], [0.17, 2.37, 41.06], [-4.64, 5.98, 40.99], [-4.04, 7.78, 38.95], [-0.43, 0.57, 38.95], [0.18, 2.39, 36.92], [-4.62, 5.97, 36.89], [-3.98, 7.73, 34.87], [-0.42, 0.62, 34.94], [1.4, 3.22, 30.74], [0.43, 1.9, 32.75], [-0.43, 6.58, 43.03], [-2.84, 5.38, 43.03], [-2.24, 7.18, 41.06], [-1.03, 4.78, 40.99], [-0.43, 6.58, 38.95], [-2.83, 5.38, 38.95], [-2.22, 7.16, 36.88], [-1.03, 4.79, 36.9], [-0.45, 6.48, 34.77], [-2.87, 5.32, 34.75], [-2.5, 6.97, 32.57], [-1.11, 4.53, 32.75], [0.77, 10.19, 43.03], [-1.63, 8.99, 43.03], [-1.03, 10.79, 41.06], [0.17, 8.39, 40.99], [0.77, 10.19, 38.95], [-1.63, 8.99, 38.95], [-1.02, 10.8, 36.89], [0.19, 8.37, 36.9], [0.76, 10.24, 34.77], [-1.61, 8.99, 34.99], [-0.83, 11.17, 32.73], [-0.11, 8.35, 32.93], [-1.63, 2.97, 43.03], [1.97, 7.79, 43.03], [-3.44, 3.57, 41.06], [3.78, 7.19, 40.99], [-1.63, 2.97, 38.95], [1.98, 7.78, 38.95], [-3.44, 3.57, 36.89], [3.75, 7.19, 36.92], [-1.63, 2.99, 34.93], [1.92, 7.85, 34.79], [1.66, 9.35, 31.07], [3.81, 7.48, 32.85], [3.18, 5.38, 43.03], [0.77, 4.18, 43.03], [1.37, 5.98, 41.06], [2.58, 3.58, 40.99], [3.18, 5.38, 38.95], [0.77, 4.18, 38.95], [1.36, 5.98, 36.82], [2.57, 3.59, 36.9], [3.17, 5.47, 34.83], [0.8, 4.11, 34.77], [1.48, 6.16, 32.51], [2.8, 3.61, 33.01]], "relaxed_positions_A": [[1.67, 3.44, 7.37], [0.31, 4.63, 7.72], [-1.19, 5.68, 7.83], [2.68, 2.93, 8.82], [-0.01, 7.3, 9.75], [0.01, 10.57, 9.71], [-1.49, 5.96, 9.7], [-4.57, 5.94, 9.74], [2.99, 4.58, 9.84], [-3.03, 7.33, 9.78], [-0.02, 2.85, 10.83], [-4.37, 6.02, 11.8], [-1.63, 6.02, 11.79], [-3.01, 7.51, 11.86], [3.01, 4.51, 11.87], [-1.64, 9.02, 11.95], [1.62, 3.0, 11.95], [6.0, 6.01, 12.92], [3.01, 4.39, 13.9], [-3.01, 7.63, 13.9], [1.5, 3.01, 13.99], [-1.5, 9.02, 13.99], [0.0, 1.62, 14.07], [0.0, 4.39, 14.07], [-3.01, 6.01, 15.05], [-1.39, 9.02, 16.03], [1.39, 3.01, 16.03], [0.0, 4.51, 16.11], [0.0, 1.5, 16.11], [-4.63, 6.01, 16.19], [-1.39, 6.01, 16.19], [3.01, 3.01, 17.18], [0.0, 7.4, 18.16], [0.0, 10.64, 18.16], [-1.5, 6.01, 18.24], [-4.51, 6.01, 18.24], [3.01, 4.63, 18.32], [-3.01, 7.4, 18.32], [0.0, 3.01, 19.3], [-4.39, 6.01, 20.28], [-1.62, 6.01, 20.28], [-3.01, 7.52, 20.36], [3.01, 4.51, 20.36], [-1.62, 9.02, 20.45], [1.62, 3.01, 20.45], [0.0, 0.0, 21.43], [3.01, 4.39, 22.41], [-3.01, 7.63, 22.41], [1.5, 3.01, 22.49], [-1.5, 9.02, 22.49], [0.0, 1.62, 22.57], [0.0, 4.39, 22.57], [-3.01, 6.01, 23.55], [-1.39, 9.02, 24.54], [1.39, 3.01, 24.54], [0.0, 10.53, 24.62], [0.0, 1.5, 24.62], [-4.63, 6.01, 24.7], [-1.39, 6.01, 24.7], [-3.01, 9.04, 25.68], [0.01, 7.41, 26.67], [-0.01, 10.66, 26.65], [-1.51, 6.01, 26.74], [-4.51, 6.01, 26.75], [2.99, 4.67, 26.76], [-3.01, 7.38, 26.79], [-0.02, 3.02, 27.67], [-4.39, 6.04, 28.82], [-1.63, 6.04, 28.81], [-3.01, 7.54, 28.8], [3.08, 4.49, 28.9], [-1.6, 9.03, 28.81], [1.63, 3.03, 28.72], [-0.01, 0.39, 29.99], [-3.0, 7.75, 30.81], [-1.53, 9.18, 30.89], [0.52, 5.06, 31.14], [1.67, 9.45, 7.37], [0.31, 10.64, 7.72], [4.83, 5.68, 7.83], [2.68, 8.94, 8.82], [-0.01, 1.28, 9.75], [0.01, 4.56, 9.71], [4.53, 5.96, 9.7], [1.45, 5.94, 9.74], [-3.02, 4.58, 9.84], [2.98, 7.33, 9.78], [-0.02, 8.86, 10.83], [1.64, 6.02, 11.8], [4.38, 6.02, 11.79], [3.0, 7.51, 11.86], [-3.01, 4.51, 11.87], [-1.64, 3.0, 11.95], [1.62, 9.02, 11.95], [-0.01, 6.01, 12.92], [-3.01, 4.39, 13.9], [3.01, 7.63, 13.9], [1.5, 9.02, 13.99], [-1.5, 3.01, 13.99], [0.0, 7.63, 14.07], [0.0, 10.41, 14.07], [3.01, 6.01, 15.05], [-1.39, 3.01, 16.03], [1.39, 9.02, 16.03], [0.0, 10.53, 16.11], [0.0, 7.52, 16.11], [1.39, 6.01, 16.19], [4.63, 6.01, 16.19], [-3.01, 3.01, 17.18], [0.0, 1.39, 18.16], [0.0, 4.63, 18.16], [4.51, 6.01, 18.24], [1.5, 6.01, 18.24], [-3.01, 4.63, 18.32], [3.01, 7.4, 18.32], [0.0, 9.02, 19.3], [1.62, 6.01, 20.28], [4.39, 6.01, 20.28], [3.01, 7.52, 20.36], [-3.01, 4.51, 20.36], [-1.62, 3.01, 20.45], [1.62, 9.02, 20.45], [0.0, 6.01, 21.43], [-3.01, 4.39, 22.41], [3.01, 7.63, 22.41], [1.5, 9.02, 22.49], [-1.5, 3.01, 22.49], [0.0, 7.63, 22.57], [0.0, 10.41, 22.57], [3.01, 6.01, 23.55], [-1.39, 3.01, 24.54], [1.39, 9.02, 24.54], [0.0, 4.51, 24.62], [0.0, 7.52, 24.62], [1.39, 6.01, 24.7], [4.63, 6.01, 24.7], [-3.01, 3.04, 25.69], [-0.01, 1.37, 26.65], [0.01, 4.67, 26.64], [4.5, 6.02, 26.76], [1.52, 6.04, 26.75], [-3.01, 4.65, 26.79], [3.03, 7.45, 26.91], [0.06, 9.05, 27.75], [1.63, 6.04, 28.77], [4.39, 6.03, 28.8], [2.99, 7.51, 28.96], [-2.97, 4.49, 29.07], [-1.6, 3.02, 28.88], [1.6, 9.02, 29.01], [-0.03, 6.33, 29.82], [2.39, 7.38, 31.08], [-1.22, 2.56, 30.77], [0.03, 10.64, 30.97], [-4.03, 7.77, 43.02], [-0.42, 0.55, 43.02], [0.18, 2.35, 41.05], [-4.63, 5.96, 40.98], [-4.03, 7.76, 38.94], [-0.42, 0.55, 38.94], [0.17, 2.36, 36.89], [-4.61, 5.95, 36.86], [-3.95, 7.71, 34.85], [-0.42, 0.6, 34.9], [1.38, 3.25, 30.71], [0.45, 1.98, 32.77], [-0.43, 6.56, 43.02], [-2.83, 5.36, 43.02], [-2.23, 7.16, 41.05], [-1.03, 4.76, 40.98], [-0.42, 6.56, 38.94], [-2.83, 5.36, 38.94], [-2.21, 7.13, 36.89], [-1.02, 4.75, 36.88], [-0.46, 6.45, 34.78], [-2.87, 5.28, 34.7], [-2.5, 6.94, 32.56], [-1.09, 4.52, 32.68], [0.78, 10.17, 43.02], [-1.63, 8.97, 43.02], [-1.03, 10.77, 41.05], [0.18, 8.37, 40.98], [0.78, 10.17, 38.94], [-1.63, 8.97, 38.94], [-1.02, 10.78, 36.89], [0.2, 8.36, 36.89], [0.76, 10.22, 34.74], [-1.6, 8.97, 34.98], [-0.84, 11.09, 32.71], [-0.1, 8.29, 32.9], [-1.63, 2.95, 43.02], [1.98, 7.76, 43.02], [-3.43, 3.55, 41.05], [3.79, 7.16, 40.98], [-1.63, 2.95, 38.94], [1.98, 7.76, 38.94], [-3.42, 3.55, 36.87], [3.76, 7.17, 36.89], [-1.64, 2.98, 34.87], [1.92, 7.83, 34.75], [1.62, 9.3, 31.01], [3.84, 7.42, 32.82], [3.18, 5.36, 43.02], [0.78, 4.16, 43.02], [1.38, 5.96, 41.05], [2.58, 3.56, 40.98], [3.19, 5.36, 38.94], [0.78, 4.16, 38.94], [1.37, 5.96, 36.82], [2.56, 3.56, 36.89], [3.17, 5.44, 34.83], [0.8, 4.08, 34.71], [1.49, 6.13, 32.47], [2.83, 3.6, 32.96]], "largest_force_eV_per_A": 0.042}, "notes_on_the_results": {"warnings": ["Alone, the slab of ZnRh₂O₄ has states deep in its gap, as a face that isn't fully reconstructed does. Its bare levels, the dipole and the work may therefore be far from a real surface's, and so may the line-up where the crystals hardly bond.", "The joined cell has rearranged, moving an atom of Sc in ScPd₃ by 2.5 Å, and another search could end elsewhere.", "The crystals have begun to react or mix, and the values include that. These atoms have lost at least half of their shortest bonds to their own crystal, and are bonded to the other: 2 O of ZnRh₂O₄ (from Rh to Sc), 1 Rh of ZnRh₂O₄ (from O to Pd) and 2 Sc of ScPd₃ (from Pd to O)."]}, "run_times": ["structure search with the learned potential PET-MAD and D3 (214 atoms): 615 s on 16 vCPUs (AMD EPYC).", "r²SCAN+rVV10 potentials and edges of a bulk crystal in our DFT code (14 atoms): 10 s on 16 vCPUs (AMD EPYC).", "HSE06 band edges of a bulk crystal in our DFT code (14 atoms): 31 s on 16 vCPUs (Intel Xeon).", "r²SCAN+rVV10 relaxation of a slab in our DFT code, 3 runs (60 to 214 atoms): 49 to 878 s each on 16 vCPUs (AMD EPYC, Intel Xeon).", "r²SCAN+rVV10 single point of a slab in our DFT code (214 atoms): 343 s on 60 vCPUs (Intel Xeon).", "r²SCAN+rVV10 single point of a slab in our DFT code, 2 runs (60 to 154 atoms): 179 to 245 s each on 16 vCPUs (AMD EPYC, Intel Xeon)."]}